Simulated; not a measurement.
{"property": "nucleation of a metal on a surface: a small cluster, flat against heaped", "metal": "Al", "atoms": 3, "substrate": "monolayer 1T-PtSe₂", "series": ["Al clusters on monolayer 1T-PtSe₂, by the number of atoms", "Clusters of 3 atoms on monolayer 1T-PtSe₂, by the metal", "Clusters of 3 Al atoms, by the substrate"], "slab": "It's one free-standing layer. Its cell has 48 atoms.", "method": "Plane-wave PAW DFT, with a dipole correction, a 2×2 k-mesh and 0.03 eV of Gaussian smearing, from which the energies are extrapolated to none. r²SCAN+rVV10 (cutoff 570 eV) chose the structures. PBEsol (420 eV) and rev-vdW-DF2 (420 eV) relaxed those again wherever they give a value, with no wider search. Each of these has its own lattice constant. In the DFT code each final energy had a search for lower electronic states with collinear spins, which doesn't try every magnetic order. There is no spin–orbit, zero-point or thermal term, and no vibrations were calculated. The free atom is in each method's lowest state, which needn't be the real atom's.", "search": "The learned potentials PET-MAD-S v1.6.0 and PET-OMat-S v1.0.0 (with D3) and a third one relaxed 390 random, grown and altered starts, and any that split or came within 4.3 Å of its periodic image was dropped. r²SCAN+rVV10 at 450 eV on a 1×1 k-mesh shifted off Γ began to relax 14 of their low structures, and went on with 6, of which 4 had the full settings. A potential also chose some of the relaxations' steps, but every structure here ends on DFT's own forces (at most 0.06 eV/Å, or 0.08 in the other relaxed methods).", "definitions": "A cluster is heaped if an atom sits on top of others, or stands over 1.2 Å above one and clearly further from the slab, so an upright one counts. Any other is called flat, and can be tilted, puckered or even three-dimensional. Either may be a saddle. One under which a bond of the slab has parted counts apart, as reacted. Reactions, alloying and defects weren't searched for. But for their difference, the energies are of the lower of flat and heaped, and a positive binding is a gain.", "known_errors": "This method missed our own marks against measurements. In r²SCAN+rVV10, dimers' binding on metals had a median error of 47% (0.09 eV; always guessing the measured median gives 34%), too strong in 6 of 14, with the right sign in 10 of 11 changes over 0.1 eV. Lone atoms' binding, nearly all on metals, had a median error of 26% (0.53 eV; always guessing the measured median gives 15%), too strong in 21 of 26, with the right sign in 48 of 62 changes over 0.1 eV. Whether the flat cluster of six is the lower gave the observed wetting in 50 of 59 pairs, and wrongly said 'wets' in 9 and 'does not wet' in 0, while guessing that metals alone are wetted gets 50. No nitride, silica or passivated face was among these. A search of twice the effort from another seed, on 25 random pairs of this sort, ended over 0.1 eV lower for 8 of 129 structures and as much higher for 1 (by at most 1.2 eV, or 11% of that one's binding against free atoms). It found 6 forms that the first hadn't, and missed 3. With a denser mesh (and a metal one layer thicker) or a wider sheet, the binding per atom of 12 clusters of four against free atoms moved by at most 0.09 eV (2%). Heaped less flat moved by at most 0.11 eV (10% of its mean size), but for one case whose new search missed the lowest heap, by 2.0 eV.", "doubts": ["Some of these results are doubtful; see the notes after them."], "note": "Its flat form's atoms differ in height by 1.2 Å, so that form isn't a level layer.", "energies_eV": {"heaped less flat, for the whole cluster (positive if flat is lower)": {"r²SCAN+rVV10": -0.05, "PBEsol": 0.02, "rev-vdW-DF2": 0.03}, "binding per atom, against lone adatoms": {"r²SCAN+rVV10": 0.33, "PBEsol": 0.25, "rev-vdW-DF2": 0.18}, "binding of the last atom, against a lone adatom": {"r²SCAN+rVV10": 0.8, "PBEsol": 0.57, "rev-vdW-DF2": 0.47}, "energy per atom over the bulk metal": {"r²SCAN+rVV10": 1.39, "PBEsol": 1.31, "rev-vdW-DF2": 1.13}, "binding per atom, against free atoms": {"r²SCAN+rVV10": 2.35, "PBEsol": 2.5, "rev-vdW-DF2": 2.22}}, "agreement_on_the_sign": {"heaped less flat, for the whole cluster (positive if flat is lower)": "too close to tell, as a value is within 0.05 eV of zero", "binding per atom, against lone adatoms": "all 3 methods agree"}, "reacted_over_the_lowest_intact_in_r²SCAN+rVV10_eV": -3.42, "structures_in_r²SCAN+rVV10": {"surface_cell_ang": [[14.74, 0.0], [7.37, 12.76]], "flat": {"shape": "planar", "raised_atoms": 0, "distances_between_neighbours_ang": [2.69, 2.7], "each_atom's_nearest_in_the_slab_ang": ["Se 2.58", "Se 2.53, Se 2.54, Se 2.65, Pt 2.81", "Se 2.54, Se 2.55, Se 2.64, Pt 2.78"], "heights_over_the_clean_slab's_highest_atom_but_H_ang": [2.66, 1.47, 1.46], "largest_move_of_a_slab_atom_but_H_ang": 0.17, "bader_charge_e": 2.65, "atoms'_Hirshfeld_moments_muB": [0.0, 0.0, 0.0], "moment_of_the_cell_muB": 0.0, "work_function_eV": 4.44, "binding_within_the_cluster_lifted_off_and_frozen_eV": 3.73, "binding_of_that_frozen_cluster_to_the_slab_eV": 3.26, "distance_to_its_periodic_image_ang": 11.0, "atoms_from_its_middle_ang": ["Al 0.89 -0.51 0.80", "Al -1.38 -1.35 -0.40", "Al 0.49 1.86 -0.40"], "nearest_slab_atoms_ang": ["Se -3.21 -0.31 -1.80", "Se -1.33 2.97 -1.80", "Se -1.30 -3.50 -1.76", "Se 2.39 2.91 -1.74", "Se 0.67 -0.38 -1.77", "Pt 0.54 1.87 -3.19", "Pt -1.33 -1.38 -3.20"]}, "heaped": {"shape": "planar", "raised_atoms": 1, "distances_between_neighbours_ang": [2.66, 2.7], "each_atom's_nearest_in_the_slab_ang": ["Se 2.47, Pt 2.49, Se 2.56, Se 2.64", "Se 2.52, Se 2.55, Se 2.58, Pt 2.79", "Se 2.72"], "heights_over_the_clean_slab's_highest_atom_but_H_ang": [1.08, 1.59, 3.04], "largest_move_of_a_slab_atom_but_H_ang": 0.66, "bader_charge_e": 2.83, "atoms'_Hirshfeld_moments_muB": [0.0, 0.1, 0.0], "moment_of_the_cell_muB": 0.5, "work_function_eV": 4.52, "binding_within_the_cluster_lifted_off_and_frozen_eV": 3.78, "binding_of_that_frozen_cluster_to_the_slab_eV": 3.26, "distance_to_its_periodic_image_ang": 11.2, "atoms_from_its_middle_ang": ["Al -1.07 -1.34 -0.82", "Al 0.58 1.81 -0.32", "Al 0.49 -0.46 1.14"], "nearest_slab_atoms_ang": ["Se 1.11 -0.42 -1.51", "Pt -1.40 -1.68 -3.26", "Se -1.26 2.69 -1.78", "Se 2.52 2.72 -1.70", "Se -3.26 -0.58 -1.91", "Se -1.30 -3.77 -1.83", "Pt 0.65 1.58 -3.10"]}, "reacted": {"shape": "planar", "distances_between_neighbours_ang": [2.88, 3.2], "each_atom's_nearest_in_the_slab_ang": ["Pt 2.38, Pt 2.41, Se 2.45, Pt 2.47", "Se 2.52, Se 2.59, Se 2.59, Pt 2.84", "Se 2.39, Se 2.45, Se 2.49, Pt 2.55"], "heights_over_the_clean_slab's_highest_atom_but_H_ang": [-0.28, 1.58, 1.29], "slab_bonds_parted": {"Pt–Se": 3}, "largest_move_of_a_slab_atom_but_H_ang": 2.16, "bader_charge_e": 5.28, "atoms'_Hirshfeld_moments_muB": [0.0, 0.0, 0.4], "moment_of_the_cell_muB": 1.0, "highest_filled_and_lowest_empty_level_on_the_mesh_from_the_vacuum_eV": [-4.93, -4.61], "distance_to_its_periodic_image_ang": 10.5, "atoms_from_its_middle_ang": ["Al 0.81 -0.41 -1.14", "Al -1.52 -1.59 0.72", "Al 0.70 2.00 0.43"], "nearest_slab_atoms_ang": ["Pt 2.64 -1.43 -2.26", "Se 0.61 -0.23 1.29", "Pt -1.14 -1.45 -2.10", "Se -1.19 2.96 -0.80", "Pt 0.76 1.86 -2.12", "Se 2.68 2.93 -0.78", "Se -3.03 -0.29 -0.82", "Se -1.07 -3.63 -0.82", "Se 0.70 -2.42 -3.47", "Se -1.03 0.68 -3.39", "Se 2.54 0.74 -3.45"]}}, "lone_adatom": {"binding_against_the_free_atom_eV": {"r²SCAN+rVV10": 2.02, "PBEsol": 2.25, "rev-vdW-DF2": 2.04}, "in_r²SCAN+rVV10": {"each_atom's_nearest_in_the_slab_ang": ["Se 2.66, Se 2.67, Se 2.67, Pt 2.92"], "heights_over_the_clean_slab's_highest_atom_but_H_ang": [1.64], "largest_move_of_a_slab_atom_but_H_ang": 0.09, "bader_charge_e": 0.99, "atoms'_Hirshfeld_moments_muB": [0.0], "moment_of_the_cell_muB": 0.0, "work_function_eV": 4.43}}, "free_atom's_unpaired_electrons": {"r²SCAN+rVV10": 1.0, "PBEsol": 1.0, "rev-vdW-DF2": 1.0, "HSE06+D3(BJ)": 1.0}, "bulk_metal_cohesive_energy_eV": {"r²SCAN+rVV10": 3.74, "PBEsol": 3.81, "rev-vdW-DF2": 3.35}, "clean_slab_in_r²SCAN+rVV10": {"band_edges_from_the_vacuum_on_a_3x3_mesh_through_Gamma_eV": [-5.95, -4.36]}, "other_runs": "Those of the lone adatom, the clean slab and the other references are in this pair's record of two atoms, and each smaller cluster's in its own.", "notes_on_the_results": {"doubts": ["With 2 and 3 Al a reacted structure lies lower in r²SCAN+rVV10, so the intact ones that the energies use are only metastable."]}, "run_times": ["relaxations with a learned potential, and not DFT, 3 runs (51 atoms): 1 to 11 s each on one shared H100.", "search for a cluster's structures on the learned potential PET-MAD-S v1.6.0 (51 atoms): 258 s on 8 vCPUs (AMD EPYC).", "search for a cluster's structures on the learned potential PET-OMat-S v1.0.0 (51 atoms): 290 s on 8 vCPUs (AMD EPYC).", "r²SCAN+rVV10 points of a first look at a cluster, in the DFT code, 6 runs (51 atoms): 129 to 283 s each on 8 vCPUs (AMD EPYC, AMD EPYC 9755, Intel Xeon).", "r²SCAN+rVV10 points of a first look at a cluster (first steps chosen on PET-MAD-S v1.6.0, corrected to them), in the DFT code, 2 runs (51 atoms): 166 to 177 s each on 8 vCPUs (AMD EPYC, Intel Xeon).", "r²SCAN+rVV10 points of a first look at a cluster (first steps chosen on PET-OMat-S v1.0.0, corrected to them), in the DFT code, 6 runs (51 atoms): 181 to 413 s each on 8 vCPUs (AMD EPYC, AMD EPYC 9755, Intel Xeon).", "r²SCAN+rVV10 points that relax a cluster (first steps chosen on PET-OMat-S v1.0.0, corrected to them), in the DFT code, 2 runs (51 atoms): 184 to 504 s each on 8 vCPUs (AMD EPYC 9755, Intel Xeon).", "r²SCAN+rVV10 points that relax a cluster (first steps chosen on PET-MAD-S v1.6.0, corrected to them), in the DFT code (51 atoms): 375 s on 8 vCPUs (AMD EPYC 9755).", "r²SCAN+rVV10 points that relax a cluster, in the DFT code, 3 runs (51 atoms): 300 to 380 s each on 8 vCPUs (Intel Xeon).", "r²SCAN+rVV10 points that relax a cluster, with the search for lower states (first steps chosen on PET-MAD-S v1.6.0, corrected to them), in the DFT code (51 atoms): 592 s on 16 vCPUs (Intel Xeon).", "r²SCAN+rVV10 points that relax a cluster, with the search for lower states, in the DFT code, 2 runs (51 atoms): 1,167 to 1,264 s each on 16 vCPUs (AMD EPYC 9755, Intel Xeon).", "r²SCAN+rVV10 points that relax a cluster, with the search for lower states (first steps chosen on PET-OMat-S v1.0.0, corrected to them), in the DFT code (51 atoms): 1,773 s on 16 vCPUs (Intel Xeon).", "PBEsol points that relax a cluster, with the search for lower states (first steps chosen on PET-OMat-S v1.0.0, corrected to them), in the DFT code (51 atoms): 235 s on 16 vCPUs (AMD EPYC).", "rev-vdW-DF2 points that relax a cluster, with the search for lower states (first steps chosen on PET-OMat-S v1.0.0, corrected to them), in the DFT code (51 atoms): 327 s on 16 vCPUs (AMD EPYC).", "r²SCAN+rVV10 single points of a cluster lifted off its slab, with the search for lower states, in the DFT code, 2 runs (3 atoms): 182 to 238 s each on 8 vCPUs (Intel Xeon).", "PBEsol points that relax a cluster, with the search for lower states, in the DFT code (51 atoms): 377 s on 16 vCPUs (AMD EPYC).", "rev-vdW-DF2 points that relax a cluster, with the search for lower states, in the DFT code (51 atoms): 665 s on 16 vCPUs (Intel Xeon)."]}